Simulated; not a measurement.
{"formula": "GaCr3HfSe8", "space_group": "R3m", "property": "surface energy and band edges", "of": {"face": "(1 0 -1 1)", "terminations": ["Ga, with 4 Se at 0.80 Å beneath it as cut", "Cr, with 2 Se at 1.36 Å beneath it as cut"]}, "method": {"name": "r²SCAN on a slab", "program": "dft"}, "notes": ["The cut breaks 6.2 Cr–Se (2.60 to 2.63 Å) and 2.1 Ga–Se (2.44 Å) bonds per nm², for the two new faces together.", "The slab's two sides differ, so its energy and stress are their means, and any pair of numbers is in the order of the terminations.", "The slab is bare and stoichiometric. A learned potential (PET-OMat) chose its cut.", "The values leave out spin–orbit coupling.", "The remaining notes are on the crystal's structure and ground state.", "With spin–orbit coupling a gap in r²SCAN is usually too narrow, so it needn't be nearer the real one than the gap without.", "r²SCAN can choose the wrong magnetic order, or give one to a crystal that really has none."], "caution": "Some of these results are doubtful; see the notes after them.", "structure": {"cell": {"a": 7.465, "c": 18.258}, "sites": [["Ga", "3a", 0, 0, 0], ["Cr", "9b", 0.1586, 0.8414, 0.4594], ["Hf", "3a", 0, 0, 0.6058], ["Se", "3a", 0, 0, 0.3826], ["Se", "3a", 0, 0, 0.8662], ["Se", "9b", 0.1557, 0.8443, 0.7123], ["Se", "9b", 0.1647, 0.8353, 0.2012]], "relaxed_in": "r²SCAN", "starting_structure": "a guess, made by putting other elements into another crystal's structure, and relaxing or resizing it with learned potentials", "slab": {"atoms": 78, "thickness_A": 18.3, "surface_cell": {"a": 7.46, "b": 12.91, "gamma": 90.0}}}, "values": {"mean_surface_energy_J_per_m2": null, "ionisation_energy_eV": null, "electron_affinity_eV": null}, "ground_state": {"method": "r²SCAN", "program": "dft", "energy_above_hull_meV_per_atom": 8, "magnetic_order": "antiferromagnetic"}, "notes_on_the_results": {"notes": ["As cut, the slab has an electric field inside, from a polar cut or from charge that passes between its sides, and it wasn't relaxed. Another termination of this face needn't have one. Such a field tilts a slab's levels, and makes its energy depend on its thickness. So its figures are unreliable, and none is given as a value.", "The remaining notes are on the crystal's structure and ground state.", "The ground state's band edges weren't searched for again with spin–orbit coupling, so its gap with that may be too wide.", "Without a U, the gap in r²SCAN of a compound with moments on an open d shell can be several times too narrow."], "on_the_method": {"known_error": "None applies, since it gives no value."}}, "run_times": {"this_property": ["The learned potential PET-OMat, first guess at the structure, which DFT may not use (26 atoms): 16 s on 4 vCPUs (Intel Xeon).", "The learned potential PET-OMat, screening and relaxations of candidate slabs, 7 runs: from 14 s (at most 96 atoms) to 2.7 min (at most 124 atoms, 2 faces) on 16 vCPUs, summing to 10 min.", "r²SCAN single point, 19 runs (spin-polarised): from 30 s (26 atoms, 48 k-points) to 9.5 min (78 atoms, 40 k-points, cell with vacuum) on 16 vCPUs, summing to 55 min.", "r²SCAN single point, 2 runs (spin-polarised, cell with vacuum): 3.9 min (156 atoms, 6 k-points) and 14 min (78 atoms, 64 k-points) on 32 vCPUs.", "r²SCAN relaxation in a fixed cell, 2 runs (6 k-points, spin-polarised, cell with vacuum): 79 s (52 atoms, 4 steps) and 2.4 min (78 atoms, 6 steps) on 16 vCPUs.", "r²SCAN single point with band energies, 2 runs (spin-polarised): 13 s (26 atoms, 32 k-points, bands at 1 k-point) and 4.9 min (78 atoms, 8 k-points, bands at 14 k-points, cell with vacuum) on 16 vCPUs (AMD EPYC).", "r²SCAN single point with band energies (26 atoms, 16 k-points, bands at 1 k-point, spin-polarised): 19 s on 4 vCPUs (AMD EPYC).", "HSE06 single point with band energies, 2 runs (26 atoms, 16 k-points, bands at 2 k-points, spin-polarised): 96 s to 1.8 min each on 32 vCPUs.", "PBEsol+U single point, 6 runs (26 atoms, 4 k-points, spin-polarised): 15 to 27 s each on 4 vCPUs (AMD EPYC), summing to 2.0 min.", "PBEsol+U search for the lowest filling of the orbitals (26 atoms, 4 k-points, spin-polarised, light settings): 14 s on 4 vCPUs (AMD EPYC).", "HSE06 single point (52 atoms, 6 k-points, spin-polarised, cell with vacuum): 13 min on 16 vCPUs (AMD EPYC).", "r²SCAN single point, out of memory (156 atoms, 20 k-points, spin-polarised, cell with vacuum): 12 s on 16 vCPUs (AMD EPYC).", "Together these used 35 vCPU-hours.", "These runs were for 6 cuts of its faces together."]}}